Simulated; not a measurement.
{"formula": "Sc5NiGa2", "space_group": "Pbam", "property": "orbital make-up of the electronic states", "method": {"name": "r²SCAN, with Löwdin's projections of the states", "program": "our DFT code", "known_error": "In our tests on 61 crystals, our DFT code and VASP agreed within 0.05 eV on a centre and 1 point on a share nine times in ten, but another choice of orbitals often changes a share by 10 to 60% of itself, and typically moves a centre by 0.1 eV, or by 0.3 for an early metal's d and 0.7 for a metal's p."}, "notes": ["Our DFT code projects the states on free atoms' orbitals, made orthogonal by Löwdin's method, and our own script averages over energy, so counts and shares are approximate.", "A shell's centre is the mean energy of the middle 80% of its filled states, over all its element's atoms, and its marks are the means around their 10% and 90% points. Its count includes its share of the bonds, so a formally empty shell has one too.", "Energies are from the Fermi level, and states are counted down to −12 eV, or −17 for Sc 3d, Ga 4s and Ga 4p. A shell may have gaps between its marks, so its centre is a mean and needn't be a level. Weight in a distant band can pull a mark far out, and the centre too.", "Densities of states are of both spins, and are converged to about 5%, except beside narrow peaks and in dips. Those at the Fermi level are averaged over about 0.1 eV, so beside a steep edge they take in its tail.", "The rest of the states lies in shells that aren't named, such as most elements' outer s, or in no orbital, as between the atoms. Most metals' empty p shells aren't projected on, so their neighbours' counts and shares take in part of that weight.", "The d shell of Sc is wide enough to take in part of the neighbours' states, so its weight in the filled states and at the Fermi level can be too high."], "values": {"filled_shells": {"Sc 3d": {"electrons_per_atom": 1.8, "centre_eV": -1.55, "lower_mark_eV": -4.0, "upper_mark_eV": -0.3}, "Ni 3d": {"electrons_per_atom": 8.9, "centre_eV": -2.33, "lower_mark_eV": -2.7, "upper_mark_eV": -1.6}, "Ga 4s": {"electrons_per_atom": 1.3, "centre_eV": -6.4, "lower_mark_eV": -7.5, "upper_mark_eV": -3.8}, "Ga 4p": {"electrons_per_atom": 2.8, "centre_eV": -1.89, "lower_mark_eV": -4.0, "upper_mark_eV": -0.5}}, "states_at_the_fermi_level_per_eV_per_atom": 0.69, "mean_states_per_eV_per_atom_in_ranges_from_the_fermi_level": {"−1.5 to 0 eV": 0.77, "−0.3 to 0 eV": 0.62, "0 to 0.3 eV": 0.94, "0 to 1.5 eV": 1.05}, "shares_at_the_fermi_level_percent": {"Sc 3d": 69, "Ga 4p": 12, "Ni 3d": 8, "the rest": 11}, "states_at_the_fermi_level_per_eV_per_atom_of_its_element": {"Sc 3d": 0.76, "Ni 3d": 0.44, "Ga 4s": 0.013, "Ga 4p": 0.32}}, "structure": {"cell": {"a": 6.319, "b": 11.355, "c": 4.381}, "sites": [["Sc", "2a", 0, 0, 0], ["Sc", "4g", 0.1268, 0.2848, 0], ["Sc", "4h", 0.1799, 0.5863, 0.5], ["Ni", "2c", 0, 0.5, 0], ["Ga", "4h", 0.1105, 0.8416, 0.5]], "relaxed_in": "r²SCAN", "starting_structure": "a guess, made by putting other elements into a known structure and scaling its cell"}, "ground_state": {"method": "r²SCAN", "program": "our DFT code", "energy_above_hull_meV_per_atom": 56, "magnetic_order": "none"}, "notes_on_the_results": {"notes": ["Within 1.5 eV of the Fermi level the density of states, per eV and atom and averaged over about 0.1 eV, is highest (1.32) at +0.80 eV. Within 1.5 eV of the Fermi level it is lowest (0.63) at −0.20 eV."]}, "run_times": {"this_property": ["Our DFT code, r²SCAN single point with density of states (16 atoms, 144 k-points, 990-point k-mesh for the density of states): 84 s on 16 vCPUs (Intel Xeon)."]}}